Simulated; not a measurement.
{"material": "Fd-3m TiW(111) [bcc (111)] on R-3c FeBO₃(0001)", "family": "metals on semiconductors and insulators", "design": {"substrate": "FeBO3", "film": "TiW", "fit": 1}, "method": "Our DFT code. r²SCAN+rVV10 with PAW at 480 eV and a dipole correction, on two stoichiometric slabs that meet at one interface, in vacuum. A metal's slab is about 12 Å thick, and another's about 18 to 22 Å, or less in the densest crystals. The learned potential PET-MAD, with D3, thins the strained film, relaxes each slab's far face, and searches the placings of a few stored endings. It moves a magnetic metal, and some other magnets, only as a whole, and those thin as a usual metal does. For up to three pairs of endings, DFT then relaxes up to 6 Å on each side of the interface, with the rest of the film rigid, and the same atoms of each slab alone. The values are those of the pair with the highest work of separation less the cost of its two cuts, which is the potential's less what the bare slabs gain in DFT. Band edges are the unstrained bulk crystals' in HSE06, plus spin–orbit shifts from r²SCAN in VASP where an element is as heavy as Cu (in a magnet, only with Se, Br, Te or I). They are lined up by the atoms' potentials in each slab's middle, and followed to the interface along any field there. Where a metal's carriers enter r²SCAN's own bands, they are read just behind the relaxed atoms. The crystals were relaxed once beforehand in VASP's r²SCAN+rVV10, and PET-MAD ranked their faces.", "check_against_measurements": {"summary": "The barriers were compared with published measurements on 249 pairs, whatever face was measured and with a pair's two barriers related by its measured gap, and were 0.45 eV off for electrons and 0.53 for holes (root mean square), with the largest misses on wide gaps. Their differences between two substrates under one metal beat predicting none, though for electrons only narrowly without the gaps of over 5 eV, but those between two metals on one substrate didn't: they were 0.44 eV off against 0.38, though 70% of those measured at 0.2 eV or more had the right sign. The works were compared with those of 62 pairs, mostly from liquid drops on ceramics or glass and then raised by 28% (the median by which the solid metals' calculated surface energies exceed their liquids' measured surface tensions), and were 0.76 J/m² too high on average, most of all on nitrides, SiC and diamond, and their differences were worse than predicting none (1.04 against 0.54 J/m²). The dipole is unchecked. Where two metals' barriers were calculated to differ by 0.65 eV or more, the measured difference was typically a third of that, so a ranking of metals is the calculation's, and may not hold in real contacts. The 25 electron barriers that were calculated at 0.6 eV or less, with 1.5 eV or more for holes, were 0.5 eV too low on average. About a fifth of the library was added after this comparison: most of its magnets, ordered alloys and semimetals, every crystal of over 24 atoms, and those with Pr, Nd or a noble gas. Eleven electron barriers with those metals, seven of them Cr's, were then 0.77 eV off, or 0.43 without Cr on BN, which was 2.2 eV too low. Three more were stopped unfinished.", "properties": {"electron barrier": {"bar": "missed, with an error in a change of substrate of 0.63 eV, against a bar of 0.40 and 1.31 for predicting no change", "least_change_taken_as_resolved": "0.65 eV"}, "hole barrier": {"bar": "missed, with an error in a change of substrate of 0.80 eV, against a bar of 0.40 and 1.71 for predicting no change", "least_change_taken_as_resolved": "0.8 eV"}}, "failed": {"a barrier's change between two metals on one substrate": "an error of 0.44 eV, against a bar of 0.40 and 0.38 for predicting no change", "work of separation": "an error in a change of 1.04 J/m², against a bar of 0.45 and 0.54 for predicting no change"}}, "known_limit": "Against measurements of liquid metals on crystals with a gap, this method's works of separation did worse than predicting no change. They are those of ideal, clean faces, and can be many times the measured ones, above all on diamond, SiC and nitrides. Our DFT code often warns that a k-mesh, which is shifted off Γ, lacks the crystal's symmetry. For 107 bulk crystals with that warning, the HSE06 gaps were within 0.1 eV of VASP's. Its effect on the slabs is untested.", "no_result": "The electrons did not reach self-consistency.", "run_times": ["structure search with the learned potential PET-MAD and D3 (112 atoms): 340 s on 16 vCPUs (Intel Xeon).", "r²SCAN+rVV10 potentials and edges of a bulk crystal in our DFT code (10 atoms): 12 s on 16 vCPUs (AMD EPYC).", "HSE06 band edges of a bulk crystal in our DFT code (10 atoms): 19 s on 16 vCPUs (AMD EPYC).", "r²SCAN+rVV10 relaxation of a slab in our DFT code (112 atoms): 3,690 s on 16 vCPUs (Intel Xeon).", "a step, with no result, 2 runs: 4,584 to 5,645 s each on 16 vCPUs (AMD EPYC).", "r²SCAN+rVV10 relaxation of a slab in our DFT code, 5 runs (32 to 112 atoms): 35 to 1,188 s each on 16 vCPUs (AMD EPYC, Intel Xeon).", "r²SCAN+rVV10 single point of a slab in our DFT code, 4 runs (32 to 80 atoms): 32 to 124 s each on 16 vCPUs (AMD EPYC).", "a step, with no result: 4,819 s on 60 vCPUs (AMD EPYC)."]}